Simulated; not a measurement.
{"property": "nucleation of a metal on a surface: a small cluster, flat against heaped", "metal": "Al", "atoms": 6, "substrate": "monolayer MoTe₂", "series": ["Al clusters on monolayer MoTe₂, by the number of atoms", "Clusters of 6 atoms on monolayer MoTe₂, by the metal", "Clusters of 6 Al atoms, by the substrate"], "slab": "It's one free-standing layer. Its cell has 48 atoms.", "method": "Plane-wave PAW DFT in our DFT code, with a dipole correction, a 2×2 k-mesh and 0.03 eV of Gaussian smearing, from which the energies are extrapolated to none. r²SCAN+rVV10 (cutoff 450 eV) chose the structures. PBEsol (420 eV) and rev-vdW-DF2 (420 eV) relaxed those again wherever they give a value, with no wider search. Each of these has its own lattice constant. HSE06+D3(BJ) (420 eV) gives single points on r²SCAN+rVV10's structures. In our DFT code each final energy had a search for lower electronic states with collinear spins, which doesn't try every magnetic order. There is no spin–orbit, zero-point or thermal term, and no vibrations were calculated. The free atom is in each method's lowest state, which needn't be the real atom's.", "search": "The learned potentials PET-MAD-S v1.6.0 and PET-OMat-S v1.0.0 (with D3) and a third one relaxed 490 random, grown and altered starts, and any that split or came within 4.3 Å of its periodic image was dropped. r²SCAN+rVV10 at 450 eV on a 1×1 k-mesh shifted off Γ began to relax 22 of their low structures, and went on with 6, of which 3 had the full settings. A potential also chose some of the relaxations' steps, but every structure here ends on DFT's own forces (at most 0.06 eV/Å, or 0.08 in the other relaxed methods).", "definitions": "A cluster is heaped if an atom sits on top of others, or stands over 1.2 Å above one and clearly further from the slab, so an upright one counts. Any other is called flat, and can be tilted, puckered or even three-dimensional. Either may be a saddle. One under which a bond of the slab has parted counts apart, as reacted. Reactions, alloying and defects weren't searched for. But for their difference, the energies are of the lower of flat and heaped, and a positive binding is a gain.", "known_errors": "This method missed our own marks against measurements. In r²SCAN+rVV10, dimers' binding on metals had a median error of 47% (0.09 eV; always guessing the measured median gives 34%), too strong in 6 of 14, with the right sign in 10 of 11 changes over 0.1 eV. Lone atoms' binding, nearly all on metals, had a median error of 26% (0.53 eV; always guessing the measured median gives 15%), too strong in 21 of 26, with the right sign in 48 of 62 changes over 0.1 eV. Whether the flat cluster of six is the lower gave the observed wetting in 50 of 59 pairs, and wrongly said 'wets' in 9 and 'does not wet' in 0, while guessing that metals alone are wetted gets 50. No nitride, silica or passivated face was among these. A search of twice the effort from another seed, on 25 random pairs of this sort, ended over 0.1 eV lower for 8 of 129 structures and as much higher for 1 (by at most 1.2 eV, or 11% of that one's binding against free atoms). It found 6 forms that the first hadn't, and missed 3. With a denser mesh (and a metal one layer thicker) or a wider sheet, the binding per atom of 12 clusters of four against free atoms moved by at most 0.09 eV (2%). Heaped less flat moved by at most 0.11 eV (10% of its mean size), but for one case whose new search missed the lowest heap, by 2.0 eV.", "doubts": ["Some of these results are doubtful; see the notes after them."], "energies_eV": {"heaped less flat, for the whole cluster (positive if flat is lower)": {"r²SCAN+rVV10": -0.79, "PBEsol": -0.78, "rev-vdW-DF2": -0.61, "HSE06+D3(BJ)": -0.4}, "binding per atom, against lone adatoms": {"r²SCAN+rVV10": 0.98, "PBEsol": 0.99, "rev-vdW-DF2": 0.9, "HSE06+D3(BJ)": 0.63}, "binding of the last atom, against a lone adatom": {"r²SCAN+rVV10": 2.03, "PBEsol": 1.98, "rev-vdW-DF2": 1.76}, "energy per atom over the bulk metal": {"r²SCAN+rVV10": 1.32, "PBEsol": 1.25, "rev-vdW-DF2": 1.12}, "binding per atom, against free atoms": {"r²SCAN+rVV10": 2.42, "PBEsol": 2.56, "rev-vdW-DF2": 2.23, "HSE06+D3(BJ)": 2.46}, "binding against two clusters, of 4 and 2 atoms": {"r²SCAN+rVV10": 2.73, "PBEsol": 2.56, "rev-vdW-DF2": 2.17, "HSE06+D3(BJ)": 2.1}, "binding against two clusters, of 3 and 3 atoms": {"r²SCAN+rVV10": 3.18, "PBEsol": 3.37, "rev-vdW-DF2": 2.87}}, "agreement_on_the_sign": {"heaped less flat, for the whole cluster (positive if flat is lower)": "all 4 methods agree", "binding per atom, against lone adatoms": "all 4 methods agree"}, "structures_in_r²SCAN+rVV10": {"surface_cell_ang": [[14.16, 0.0], [7.08, 12.26]], "flat": {"shape": "planar", "raised_atoms": 0, "distances_between_neighbours_ang": [2.53, 2.6, 2.62, 2.66, 2.72, 2.73, 2.75, 2.81, 2.84], "each_atom's_nearest_in_the_slab_ang": ["Te 2.91", "Te 2.74", "Te 2.80", "Te 3.11, Te 3.45", "Te 3.31", "Te 2.73"], "heights_over_the_clean_slab's_highest_atom_but_H_ang": [2.59, 2.69, 2.59, 2.69, 2.57, 2.62], "largest_move_of_a_slab_atom_but_H_ang": 0.1, "atoms'_Hirshfeld_moments_muB": [0.0, 0.0, 0.0, 0.0, 0.0, 0.0], "moment_of_the_cell_muB": 0.0, "highest_filled_and_lowest_empty_level_on_the_mesh_from_the_vacuum_eV": [-4.33, -4.01], "binding_within_the_cluster_lifted_off_and_frozen_eV": 11.27, "binding_of_that_frozen_cluster_to_the_slab_eV": 2.45, "distance_to_its_periodic_image_ang": 8.5, "atoms_from_its_middle_ang": ["Al -1.62 -1.57 -0.04", "Al 0.20 -3.50 0.06", "Al 1.11 -0.94 -0.03", "Al -1.05 0.89 0.07", "Al 1.58 1.61 -0.05", "Al -0.22 3.52 -0.01"], "nearest_slab_atoms_ang": ["Te -0.10 2.80 -2.64", "Te -0.08 -3.37 -2.66", "Te 1.64 -0.35 -2.71", "Te -1.83 -0.36 -2.67", "Te 3.44 2.73 -2.61"]}, "heaped": {"shape": "three-dimensional", "raised_atoms": 3, "distances_between_neighbours_ang": [2.56, 2.56, 2.56, 2.56, 2.57, 2.57, 2.73, 2.73, 2.74, 2.97, 2.98, 2.98], "each_atom's_nearest_in_the_slab_ang": ["Te 2.95, Te 3.24, Te 3.32", "Te 4.63", "Te 4.63", "Te 4.63", "Te 2.94, Te 3.25, Te 3.34", "Te 2.94, Te 3.26, Te 3.33"], "heights_over_the_clean_slab's_highest_atom_but_H_ang": [2.42, 4.38, 4.39, 4.4, 2.42, 2.43], "largest_move_of_a_slab_atom_but_H_ang": 0.03, "bader_charge_e": 0.72, "atoms'_Hirshfeld_moments_muB": [0.0, 0.0, 0.0, 0.0, 0.0, 0.0], "moment_of_the_cell_muB": 0.0, "highest_filled_and_lowest_empty_level_on_the_mesh_from_the_vacuum_eV": [-4.88, -3.93], "binding_within_the_cluster_lifted_off_and_frozen_eV": 12.44, "binding_of_that_frozen_cluster_to_the_slab_eV": 2.06, "distance_to_its_periodic_image_ang": 11.2, "atoms_from_its_middle_ang": ["Al 1.52 0.79 -0.99", "Al 0.07 1.58 0.97", "Al 1.33 -0.85 0.98", "Al -1.40 -0.72 0.99", "Al -1.45 0.92 -0.98", "Al -0.08 -1.72 -0.98"], "nearest_slab_atoms_ang": ["Te -0.01 -0.01 -3.37", "Te 3.53 -0.02 -3.40", "Te -1.78 3.06 -3.40", "Te -1.79 -3.07 -3.40", "Te 1.75 3.06 -3.40", "Te 1.76 -3.08 -3.40", "Te -3.56 -0.02 -3.40"]}}, "states_in_HSE06+D3(BJ)": {"flat": {"moment_of_the_cell_muB": 0.0, "highest_filled_and_lowest_empty_level_on_the_mesh_from_the_vacuum_eV": [-4.36, -3.83]}, "heaped": {"moment_of_the_cell_muB": 0.0, "highest_filled_and_lowest_empty_level_on_the_mesh_from_the_vacuum_eV": [-4.95, -3.76]}, "clean slab": {"band_edges_from_the_vacuum_on_a_3x3_mesh_through_Gamma_eV": [-5.21, -3.7]}, "D3's_part_of_heaped_less_flat_which_can_jump_with_coordination_eV": 0.46}, "lone_adatom": {"binding_against_the_free_atom_eV": {"r²SCAN+rVV10": 1.44, "PBEsol": 1.57, "rev-vdW-DF2": 1.33, "HSE06+D3(BJ)": 1.83}, "in_r²SCAN+rVV10": {"each_atom's_nearest_in_the_slab_ang": ["Te 2.87, Te 2.87, Te 2.92"], "heights_over_the_clean_slab's_highest_atom_but_H_ang": [1.95], "largest_move_of_a_slab_atom_but_H_ang": 0.21, "bader_charge_e": 0.74, "atoms'_Hirshfeld_moments_muB": [0.0], "moment_of_the_cell_muB": 1.0, "highest_filled_and_lowest_empty_level_on_the_mesh_from_the_vacuum_eV": [-4.07, -3.67]}}, "free_atom's_unpaired_electrons": {"r²SCAN+rVV10": 1.0, "PBEsol": 1.0, "rev-vdW-DF2": 1.0, "HSE06+D3(BJ)": 1.0, "r²SCAN+rVV10 in VASP": 1.0}, "bulk_metal_cohesive_energy_eV": {"r²SCAN+rVV10": 3.74, "PBEsol": 3.81, "rev-vdW-DF2": 3.35}, "clean_slab_in_r²SCAN+rVV10": {"band_edges_from_the_vacuum_on_a_3x3_mesh_through_Gamma_eV": [-5.07, -3.9]}, "other_runs": "Those of the lone adatom, the clean slab and the other references are in this pair's record of two atoms, and each smaller cluster's in its own.", "notes_on_the_results": {"doubts": ["The program questioned the state or energy of the lone adatom in HSE06+D3(BJ) (dispersion_reference_change) and the heaped cluster of 5 in PBEsol (unconfirmed_state)."]}, "run_times": ["relaxations with a learned potential, and not DFT, 5 runs (54 atoms): 1 to 17 s each on one shared H100.", "search for a cluster's structures on the learned potential PET-MAD-S v1.6.0 (54 atoms): 111 s on 8 vCPUs (Intel Xeon).", "search for a cluster's structures on the learned potential PET-OMat-S v1.0.0 (54 atoms): 144 s on 8 vCPUs (Intel Xeon).", "r²SCAN+rVV10 points of a first look at a cluster, in our DFT code, 6 runs (54 atoms): 99 to 376 s each on 8 vCPUs (AMD EPYC, AMD EPYC 9755, Intel Xeon).", "r²SCAN+rVV10 points of a first look at a cluster (first steps chosen on PET-MAD-S v1.6.0, corrected to them), in our DFT code, 9 runs (54 atoms): 193 to 529 s each on 8 vCPUs (AMD EPYC, AMD EPYC 9755, Intel Xeon).", "r²SCAN+rVV10 points of a first look at a cluster (first steps chosen on PET-OMat-S v1.0.0, corrected to them), in our DFT code, 7 runs (54 atoms): 141 to 384 s each on 8 vCPUs (AMD EPYC, AMD EPYC 9755, Intel Xeon).", "r²SCAN+rVV10 points that relax a cluster (first steps chosen on PET-MAD-S v1.6.0, corrected to them), in our DFT code (54 atoms): 79 s on 8 vCPUs (AMD EPYC 9755).", "r²SCAN+rVV10 points that relax a cluster, in our DFT code, 3 runs (54 atoms): 25 to 288 s each on 8 vCPUs (AMD EPYC).", "r²SCAN+rVV10 points that relax a cluster (first steps chosen on PET-OMat-S v1.0.0, corrected to them), in our DFT code, 2 runs (54 atoms): 123 to 473 s each on 8 vCPUs (AMD EPYC, Intel Xeon).", "r²SCAN+rVV10 points that relax a cluster, with the search for lower states, in our DFT code, 2 runs (54 atoms): 503 to 572 s each on 16 vCPUs (Intel Xeon, Intel Xeon 6975P-C).", "r²SCAN+rVV10 points that relax a cluster, with the search for lower states (first steps chosen on PET-OMat-S v1.0.0, corrected to them), in our DFT code (54 atoms): 945 s on 16 vCPUs (Intel Xeon).", "PBEsol points that relax a cluster, with the search for lower states, in our DFT code (54 atoms): 316 s on 16 vCPUs (Intel Xeon).", "rev-vdW-DF2 points that relax a cluster, with the search for lower states, in our DFT code (54 atoms): 281 s on 16 vCPUs (AMD EPYC 9755).", "HSE06+D3(BJ) single point of a cluster on its slab, with the search for lower states, in our DFT code, 2 runs (54 atoms): 59 to 65 s each on one H100.", "r²SCAN+rVV10 single points of a cluster lifted off its slab, with the search for lower states, in our DFT code, 2 runs (6 atoms): 80 to 286 s each on 8 vCPUs (AMD EPYC 9755).", "PBEsol points that relax a cluster, with the search for lower states (first steps chosen on PET-OMat-S v1.0.0, corrected to them), in our DFT code (54 atoms): 284 s on 16 vCPUs (Intel Xeon).", "rev-vdW-DF2 points that relax a cluster, with the search for lower states (first steps chosen on PET-OMat-S v1.0.0, corrected to them), in our DFT code (54 atoms): 312 s on 16 vCPUs (Intel Xeon)."]}